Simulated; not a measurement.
{"material": "I-42d CuBS₂(101) on Pnma GdGaO₃(100)", "family": "junctions of semiconductors and insulators", "design": {"substrate": "GdGaO3", "film": "CuBS2", "fit": 1}, "method": "One abrupt interface between two stoichiometric slabs in vacuum, at 0 K, with the film strained to the substrate. Indices are on the axes of each space group's standard setting. Each crystal was relaxed beforehand in r²SCAN+rVV10 in VASP. The learned potential PET-MAD ranked its faces and endings, and with D3 chose the arrangement, and but for magnetic metals and some other magnets set the film's thinning and inner displacements and each slab's far face, which DFT holds as they are. r²SCAN+rVV10 in our DFT code (PAW, 480 eV, dipole correction) relaxed up to 6 Å on each side of the interface, and the same atoms of each slab alone, for up to three pairs of endings. The values are those of the pair with the highest work of separation less the cost of its two cuts, which is the potential's less what the bare slabs gain in DFT. Band edges are those of the unstrained bulk crystals in HSE06, plus any spin–orbit shift from r²SCAN in VASP, lined up by the atoms' potentials in each slab's middle, and followed to the interface along any field there.", "check_against_measurements": {"summary": "The valence offsets were compared with published measurements on 103 pairs, whatever face was measured, and the conduction offsets on 40, many of them derived from measured gaps. They were 0.91 and 0.93 eV off (root mean square). Half of the valence offsets were within 0.38 eV, but 19 missed by over 1 eV, and the worst by 3.9 eV. Sorted afterwards, those with a face that is said to be made neutral by a partly filled plane, or with a warning of a field, did no better than predicting no change, and those with a gap of over 6 eV were about 1.2 eV off. The work and the dipole are unchecked. About a fifth of the library was added after this comparison: most of its magnets, ordered alloys and semimetals, every crystal of over 24 atoms, and those with Pr, Nd or a noble gas.", "properties": {"valence offset": {"bar": "missed, with a mean error in a change of 0.92 eV, against a bar of 0.35 and 1.76 for predicting no change", "least_change_taken_as_resolved": "0.95 eV"}, "conduction offset": {"bar": "missed, with a mean error in a change of 0.70 eV, against a bar of 0.35 and 1.42 for predicting no change", "least_change_taken_as_resolved": "0.95 eV"}}}, "known_limit": "Where our DFT code holds a lanthanide's 4f shell in the core, it uses pslibrary's PAW files with an added f projector. That projector was set by agreement with VASP, so a repeat in VASP isn't wholly independent. Our DFT code often warns that a k-mesh, which is shifted off Γ, lacks the crystal's symmetry. For 107 bulk crystals with that warning, the HSE06 gaps were within 0.1 eV of VASP's. Its effect on the slabs is untested.", "warnings": ["The 4f electrons of Gd are held in the core, as for a trivalent atom, by pslibrary's PAW files with an added f projector that was set by agreement with VASP.", "Nothing tests how far the two crystals would react in time, or whether this interface could be grown. Other faces, endings or oxygen contents can give very different values."], "substrate": {"formula": "GdGaO3", "space_group": "Pnma", "lattice_lengths_A": [5.528, 7.578, 5.285], "face": "(100)", "cells_in_the_ending": 1, "outer_planes_before_relaxing": "O₂, GdO at 0.8 Å, Ga₂O at 1.2 Å, Gd at 1.5 Å", "on_the_relaxed_bare_face": "each element's outermost atom lies at a depth of 0.0 Å for O, 0.6 Å for Gd and 1.0 Å for Ga", "hse06_gap_eV": 5.82, "r2scan_rvv10_gap_without_spin_orbit_coupling_eV": 4.77, "spin_orbit_coupling_included": true, "bare_ionisation_energy_eV": 7.8, "bare_electron_affinity_eV": 1.98}, "film": {"formula": "CuBS2", "space_group": "I-42d", "lattice_lengths_A": [4.974, 4.974, 9.012], "face": "(101)", "cells_in_the_ending": 1, "outer_planes_before_relaxing": "Cu, S at 0.5 Å, Cu at 1.1 Å, S at 1.9 Å", "on_the_relaxed_bare_face": "each element's outermost atom lies at a depth of 0.0 Å for S, 0.1 Å for Cu and 1.7 Å for B", "note": "The lattice lengths are the unstrained crystal's, and the bare levels the strained film's.", "hse06_gap_eV": 2.74, "r2scan_rvv10_gap_without_spin_orbit_coupling_eV": 1.91, "spin_orbit_coupling_included": true, "bare_ionisation_energy_eV": 5.67, "bare_electron_affinity_eV": 2.94}, "fit": "3 cells of CuBS₂(101) on 2 of GdGaO₃(100), with [13-1] along [01-1], in 80.1 Å² and 260 atoms; the film is strained by +2.7% and +1.6% in the plane and −1.5% along its normal", "values": {"valence_offset_eV": 2.74, "conduction_offset_eV": -0.34, "work_of_separation_J_per_m2": 1.11, "shortest_distance_across_A": 1.95, "interface_dipole_eV": 0.61, "alignment": "straddling (type I), with the lower conduction edge in CuBS₂ and the higher valence edge in CuBS₂"}, "standard_errors": {"valence_offset_eV": 0.12, "conduction_offset_eV": 0.12, "interface_dipole_eV": 0.27, "shortest_distance_across_A": 0.27}, "definitions": {"valence_offset_eV": "The film's valence edge less the substrate's.", "conduction_offset_eV": "The film's conduction edge less the substrate's.", "work_of_separation_J_per_m2": "The energy to part the interface into two relaxed slabs, with the film still strained.", "shortest_distance_across_A": "The shortest distance between an atom of the substrate and one of the film.", "interface_dipole_eV": "How far joining raises the film's levels against the substrate's, from where a common vacuum level puts them.", "standard_errors": "Rough allowances for tied endings, a field in a slab, charge in r²SCAN's bands or a semimetal's gap on the k-mesh. They aren't statistical, and leave out the method's own error."}, "search": ["the learned potential PET-MAD, with D3's dispersion, relaxed 32 placings of 2 pairs of endings, and has a work of separation of 1.15 J/m² for this one", "GdGaO₃ ends, before relaxing and in one cell of its face, in O₂, GdO at 0.8 Å, Ga₂O at 1.2 Å, Gd at 1.5 Å", "CuBS₂ ends, before relaxing and in one cell of its face, in Cu, S at 0.5 Å, Cu at 1.1 Å, S at 1.9 Å", "the potential has no spin, and was given Y in place of Gd"], "other_endings": ["in the same DFT with CuBS₂ ending in S, B at 0.3 Å, S at 0.9 Å, B at 1.4 Å, which ranks 0.01 J/m² behind: valence offset +2.51 eV, conduction offset −0.58 eV, dipole +1.15 eV and work of separation 1.10 J/m², with a bare ionisation energy of 6.44 eV for CuBS₂ and B–O nearest across (its joined cell's furthest atom, of B, moved 0.75 Å)", "another pair of endings ties with the first, in this ranking or in the potential's alone, so its values could have come first"], "bonding": "shortest distance across 1.95 Å (Cu–O, the film's atom first); contacts within 1.17 times their covalent radii and 0.7 Å of both atoms' shortest: Cu–O 6.2 per nm² at 1.95–2.13 Å, Cu–Ga 1.2 per nm² at 2.55 Å, S–Gd 3.7 per nm² at 2.77–3.22 Å, Cu–Gd 1.2 per nm² at 3.13 Å", "structure": {"cell_A": [[5.285, 7.578, 0.0], [-5.285, 7.578, 0.0], [0.0, 0.0, 53.76]], "symbols": "O O Gd O Ga Ga O Gd O O O O Gd O Ga Ga O Gd O O O O Gd O Ga Ga O Gd O O O O Gd O Ga Ga O Gd O O O O Gd O Ga Ga O Gd O O O O Gd O Ga Ga O Gd O O O O Gd O Ga Ga O Gd O O O O Gd O Ga Ga O Gd O O O O Gd O Ga Ga O Gd O O O O Gd O Ga Ga O Gd O O O O Gd O Ga Ga O Gd O O O O Gd O Ga Ga O Gd O O O O Gd O Ga Ga O Gd O O O O Gd O Ga Ga O Gd O O S B S B S Cu S Cu S B S B S Cu S Cu S B S B S Cu S Cu S B S B S Cu S Cu S B S B S Cu S Cu S B S B S Cu S Cu S B S B S Cu S Cu S B S B S Cu S Cu S B S B S Cu S Cu S B S B S Cu S Cu S B S B S Cu S Cu S B S B S Cu S Cu S B S B S Cu S Cu S B S B S Cu S Cu S B S B S Cu S Cu", "substrate_atoms": 140, "positions_from_the_learned_potential_A": [[-1.74, 11.22, 6.87], [-1.73, 7.73, 6.87], [2.8, 5.69, 7.5], [0.56, 1.9, 7.48], [5.17, 7.71, 7.84], [-0.12, 3.66, 7.83], [-0.32, 13.26, 7.83], [-2.59, 9.48, 7.96], [1.57, 4.18, 8.8], [1.57, 7.18, 8.8], [-1.01, 10.97, 9.5], [-1.01, 7.97, 9.5], [0.15, 5.68, 10.12], [-3.21, 9.47, 10.27], [-2.65, 7.6, 10.47], [-2.65, 11.35, 10.47], [3.18, 5.68, 10.6], [-0.08, 9.47, 10.88], [1.07, 4.2, 11.61], [1.07, 7.16, 11.61], [-1.6, 10.98, 12.14], [-1.6, 7.97, 12.14], [2.55, 5.68, 12.9], [0.53, 1.89, 13.08], [0.0, 0.0, 13.25], [-0.0, 3.79, 13.25], [-0.53, 13.26, 13.41], [-2.55, 9.47, 13.6], [1.6, 4.18, 14.35], [1.6, 7.19, 14.35], [-1.05, 10.98, 14.91], [-1.05, 7.97, 14.91], [0.09, 5.68, 15.66], [-3.17, 9.47, 15.85], [-2.64, 7.58, 16.01], [2.64, 3.79, 16.01], [3.17, 5.68, 16.18], [-0.09, 9.47, 16.36], [1.05, 4.18, 17.12], [1.05, 7.19, 17.12], [-1.6, 10.98, 17.67], [-1.6, 7.97, 17.67], [2.55, 5.68, 18.43], [0.53, 1.89, 18.61], [0.0, 0.0, 18.78], [-0.0, 3.79, 18.78], [-0.53, 13.26, 18.94], [-2.55, 9.47, 19.12], [1.6, 4.18, 19.88], [1.6, 7.19, 19.88], [-1.04, 10.96, 20.47], [-1.03, 7.99, 20.48], [0.11, 5.72, 21.14], [-3.15, 9.47, 21.38], [-2.63, 7.55, 21.51], [2.65, 3.79, 21.54], [3.13, 5.69, 21.73], [-0.15, 9.47, 21.98], [1.02, 4.21, 22.53], [1.0, 7.23, 22.62], [-1.61, 10.92, 23.3], [-1.58, 7.95, 23.34], [2.54, 5.64, 24.03], [0.45, 1.88, 24.04], [0.04, 15.08, 24.04], [0.07, 3.82, 24.13], [-0.58, 13.3, 24.08], [-2.74, 9.41, 24.69], [1.68, 3.91, 25.18], [1.77, 7.39, 25.26], [-1.74, 3.64, 6.87], [3.55, 7.73, 6.87], [-2.48, 5.69, 7.5], [0.56, 9.47, 7.48], [-0.12, 7.71, 7.84], [-0.12, 11.24, 7.83], [-0.32, 5.68, 7.83], [2.69, 9.48, 7.96], [1.57, 11.76, 8.8], [-3.72, 7.18, 8.8], [-1.01, 3.39, 9.5], [4.28, 7.97, 9.5], [0.15, 13.26, 10.12], [2.08, 9.47, 10.27], [2.63, 7.6, 10.47], [2.63, 11.35, 10.47], [-2.1, 5.68, 10.6], [-0.08, 1.89, 10.88], [1.07, 11.78, 11.61], [-4.22, 7.16, 11.61], [-1.6, 3.4, 12.14], [3.69, 7.97, 12.14], [-2.73, 5.68, 12.9], [0.53, 9.47, 13.08], [-0.0, 7.58, 13.25], [0.0, 11.37, 13.25], [-0.53, 5.68, 13.41], [2.73, 9.47, 13.6], [1.6, 11.76, 14.35], [-3.69, 7.19, 14.35], [-1.05, 3.4, 14.91], [4.24, 7.97, 14.91], [0.09, 13.26, 15.66], [2.12, 9.47, 15.85], [2.64, 7.58, 16.01], [2.64, 11.37, 16.01], [-2.12, 5.68, 16.18], [-0.09, 1.89, 16.36], [1.05, 11.76, 17.12], [-4.24, 7.19, 17.12], [-1.6, 3.4, 17.67], [3.69, 7.97, 17.67], [-2.73, 5.68, 18.43], [0.53, 9.47, 18.61], [-0.0, 7.58, 18.78], [0.0, 11.37, 18.78], [-0.53, 5.68, 18.94], [2.73, 9.47, 19.12], [1.6, 11.76, 19.88], [-3.69, 7.19, 19.88], [-1.07, 3.38, 20.44], [4.21, 7.99, 20.43], [0.04, 13.22, 21.18], [2.07, 9.47, 21.39], [2.62, 7.59, 21.55], [2.63, 11.37, 21.53], [-2.07, 5.68, 21.75], [-0.09, 1.89, 21.81], [1.01, 11.67, 22.54], [-4.25, 7.2, 22.46], [-1.61, 3.39, 23.26], [3.67, 8.06, 23.22], [-2.64, 5.72, 23.99], [0.35, 9.51, 24.42], [0.09, 7.44, 24.33], [0.06, 11.55, 24.22], [-0.49, 5.64, 24.51], [2.59, 9.51, 24.65], [1.68, 11.69, 25.2], [-3.74, 7.31, 25.14], [0.41, 3.19, 46.89], [1.76, 4.16, 46.06], [-1.79, 6.0, 46.28], [-0.25, 7.0, 45.62], [1.39, 5.77, 45.27], [-2.13, 4.46, 44.59], [-0.59, 7.96, 43.98], [1.08, 4.39, 43.49], [-2.45, 5.69, 42.71], [-0.99, 6.96, 42.38], [0.65, 5.97, 41.86], [2.27, 6.95, 41.33], [-1.53, 8.22, 41.0], [0.25, 4.4, 40.28], [1.87, 2.9, 39.71], [-1.78, 6.91, 39.15], [-0.01, 5.68, 38.42], [1.48, 6.95, 38.1], [-2.17, 8.5, 37.57], [-0.55, 4.42, 37.04], [0.94, 3.16, 36.71], [-2.57, 6.92, 35.99], [-0.95, 5.42, 35.42], [0.69, 6.91, 34.86], [-2.82, 8.21, 34.13], [-1.34, 4.42, 33.81], [0.3, 3.45, 33.28], [1.92, 4.42, 32.74], [-1.87, 5.69, 32.42], [-0.1, 6.92, 31.7], [1.51, 5.43, 31.15], [-2.21, 4.45, 30.54], [-0.43, 8.21, 29.87], [1.04, 4.45, 29.54], [-2.64, 5.94, 28.87], [-0.97, 6.97, 28.47], [0.55, 5.75, 28.17], [-2.79, 9.24, 27.8], [-1.35, 7.83, 26.78], [0.44, 4.17, 26.65], [0.41, 13.29, 46.89], [-3.53, 6.68, 46.06], [3.5, 8.52, 46.28], [-0.25, 1.94, 45.62], [-3.9, 8.29, 45.27], [3.15, 6.99, 44.59], [-0.59, 2.9, 43.98], [-4.21, 6.92, 43.49], [2.83, 8.22, 42.71], [-0.99, 1.9, 42.38], [-4.64, 8.5, 41.86], [-3.01, 9.47, 41.33], [-1.53, 3.16, 41.0], [0.25, 14.5, 40.28], [-3.42, 5.42, 39.71], [3.51, 9.44, 39.15], [-0.01, 0.63, 38.42], [-3.81, 9.47, 38.1], [-2.17, 3.45, 37.57], [4.74, 6.95, 37.04], [0.94, 13.27, 36.71], [2.72, 9.45, 35.99], [4.34, 7.95, 35.42], [0.69, 1.86, 34.86], [2.46, 10.74, 34.13], [3.95, 6.95, 33.81], [0.3, 13.55, 33.28], [-3.36, 6.95, 32.74], [3.41, 8.22, 32.42], [-0.1, 1.87, 31.7], [-3.77, 7.94, 31.13], [3.08, 6.98, 30.55], [-0.44, 3.19, 29.89], [-4.23, 6.94, 29.53], [2.66, 8.47, 28.88], [-0.98, 1.94, 28.48], [-4.76, 8.25, 28.18], [-3.08, 4.43, 27.19], [-1.33, 2.86, 26.86], [0.44, 14.21, 26.59], [0.41, 8.24, 46.89], [1.76, 9.21, 46.06], [-1.79, 11.05, 46.28], [-0.25, 12.05, 45.62], [1.39, 10.82, 45.27], [-2.13, 9.52, 44.59], [-0.59, 13.01, 43.98], [1.08, 9.44, 43.49], [-2.45, 10.74, 42.71], [-0.99, 12.01, 42.38], [0.65, 11.03, 41.86], [-3.01, 4.42, 41.33], [3.76, 5.69, 41.0], [0.25, 9.45, 40.28], [1.87, 7.95, 39.71], [-1.78, 11.96, 39.15], [-0.01, 10.74, 38.42], [1.48, 12.0, 38.1], [3.11, 5.97, 37.57], [-0.55, 9.47, 37.04], [0.94, 8.22, 36.71], [2.72, 4.4, 35.99], [-0.95, 10.48, 35.42], [0.69, 11.96, 34.86], [2.46, 5.68, 34.13], [-1.34, 9.47, 33.81], [0.3, 8.5, 33.28], [1.92, 9.47, 32.74], [-1.87, 10.74, 32.42], [-0.1, 11.97, 31.7], [1.51, 10.46, 31.12], [-2.19, 9.48, 30.55], [-0.43, 13.3, 29.92], [1.07, 9.46, 29.51], [-2.61, 11.09, 28.99], [-0.97, 12.1, 28.51], [0.51, 10.8, 28.19], [2.32, 6.88, 27.21], [-1.27, 12.92, 26.87], [-0.05, 9.58, 26.48]], "relaxed_positions_A": [[-1.74, 11.22, 6.87], [-1.73, 7.73, 6.87], [2.8, 5.69, 7.5], [0.56, 1.9, 7.48], [5.17, 7.71, 7.84], [-0.12, 3.66, 7.83], [-0.32, 13.26, 7.83], [-2.59, 9.48, 7.96], [1.57, 4.18, 8.8], [1.57, 7.18, 8.8], [-1.01, 10.97, 9.5], [-1.01, 7.97, 9.5], [0.15, 5.68, 10.12], [-3.21, 9.47, 10.27], [-2.65, 7.6, 10.47], [-2.65, 11.35, 10.47], [3.18, 5.68, 10.6], [-0.08, 9.47, 10.88], [1.07, 4.2, 11.61], [1.07, 7.16, 11.61], [-1.6, 10.98, 12.14], [-1.6, 7.97, 12.14], [2.55, 5.68, 12.9], [0.53, 1.89, 13.08], [0.0, 0.0, 13.25], [0.0, 3.79, 13.25], [-0.53, 13.26, 13.41], [-2.55, 9.47, 13.6], [1.6, 4.18, 14.35], [1.6, 7.19, 14.35], [-1.05, 10.98, 14.91], [-1.05, 7.97, 14.91], [0.09, 5.68, 15.66], [-3.17, 9.47, 15.85], [-2.64, 7.58, 16.01], [2.64, 3.79, 16.01], [3.17, 5.68, 16.18], [-0.09, 9.47, 16.36], [1.05, 4.18, 17.12], [1.05, 7.19, 17.12], [-1.6, 10.98, 17.67], [-1.6, 7.97, 17.67], [2.55, 5.68, 18.43], [0.53, 1.89, 18.61], [0.0, 0.0, 18.78], [0.0, 3.79, 18.78], [-0.53, 13.26, 18.94], [-2.55, 9.47, 19.12], [1.6, 4.18, 19.88], [1.6, 7.19, 19.88], [-1.04, 10.97, 20.46], [-1.03, 7.97, 20.46], [0.11, 5.71, 21.17], [-3.11, 9.48, 21.4], [-2.62, 7.56, 21.52], [2.66, 3.79, 21.55], [3.11, 5.69, 21.71], [-0.13, 9.47, 22.0], [1.03, 4.17, 22.54], [1.02, 7.26, 22.64], [-1.59, 10.94, 23.3], [-1.57, 7.95, 23.34], [2.56, 5.66, 24.04], [0.43, 1.89, 24.09], [0.05, 15.09, 24.06], [0.07, 3.82, 24.15], [-0.51, 13.29, 24.03], [-2.72, 9.43, 24.75], [1.67, 3.93, 25.21], [1.76, 7.4, 25.29], [-1.74, 3.64, 6.87], [3.55, 7.73, 6.87], [-2.48, 5.69, 7.5], [0.56, 9.47, 7.48], [-0.12, 7.71, 7.84], [-0.12, 11.24, 7.83], [-0.32, 5.68, 7.83], [2.69, 9.48, 7.96], [1.57, 11.76, 8.8], [-3.72, 7.18, 8.8], [-1.01, 3.39, 9.5], [4.28, 7.97, 9.5], [0.15, 13.26, 10.12], [2.08, 9.47, 10.27], [2.63, 7.6, 10.47], [2.63, 11.35, 10.47], [-2.1, 5.68, 10.6], [-0.08, 1.89, 10.88], [1.07, 11.78, 11.61], [-4.22, 7.16, 11.61], [-1.6, 3.4, 12.14], [3.69, 7.97, 12.14], [-2.73, 5.68, 12.9], [0.53, 9.47, 13.08], [0.0, 7.58, 13.25], [0.0, 11.37, 13.25], [-0.53, 5.68, 13.41], [2.73, 9.47, 13.6], [1.6, 11.76, 14.35], [-3.69, 7.19, 14.35], [-1.05, 3.4, 14.91], [4.24, 7.97, 14.91], [0.09, 13.26, 15.66], [2.12, 9.47, 15.85], [2.64, 7.58, 16.01], [2.64, 11.37, 16.01], [-2.12, 5.68, 16.18], [-0.09, 1.89, 16.36], [1.05, 11.76, 17.12], [-4.24, 7.19, 17.12], [-1.6, 3.4, 17.67], [3.69, 7.97, 17.67], [-2.73, 5.68, 18.43], [0.53, 9.47, 18.61], [0.0, 7.58, 18.78], [0.0, 11.37, 18.78], [-0.53, 5.68, 18.94], [2.73, 9.47, 19.12], [1.6, 11.76, 19.88], [-3.69, 7.19, 19.88], [-1.07, 3.4, 20.42], [4.22, 7.97, 20.43], [0.05, 13.23, 21.21], [2.1, 9.47, 21.4], [2.63, 7.59, 21.56], [2.65, 11.37, 21.54], [-2.1, 5.68, 21.74], [-0.07, 1.9, 21.83], [1.04, 11.65, 22.57], [-4.23, 7.25, 22.48], [-1.59, 3.4, 23.25], [3.68, 8.04, 23.22], [-2.66, 5.72, 24.02], [0.32, 9.52, 24.47], [0.09, 7.46, 24.35], [0.08, 11.53, 24.25], [-0.47, 5.64, 24.48], [2.61, 9.5, 24.7], [1.68, 11.67, 25.25], [-3.75, 7.34, 25.18], [0.44, 3.15, 46.95], [1.79, 4.12, 46.12], [-1.76, 5.96, 46.34], [-0.22, 6.96, 45.68], [1.42, 5.73, 45.33], [-2.1, 4.43, 44.65], [-0.56, 7.92, 44.04], [1.11, 4.36, 43.55], [-2.42, 5.66, 42.77], [-0.96, 6.92, 42.44], [0.68, 5.94, 41.92], [2.3, 6.91, 41.39], [-1.5, 8.18, 41.06], [0.28, 4.36, 40.34], [1.9, 2.86, 39.77], [-1.75, 6.88, 39.21], [0.02, 5.65, 38.48], [1.51, 6.91, 38.16], [-2.14, 8.46, 37.63], [-0.52, 4.39, 37.09], [0.97, 3.13, 36.77], [-2.54, 6.89, 36.05], [-0.92, 5.39, 35.48], [0.72, 6.88, 34.92], [-2.79, 8.18, 34.19], [-1.31, 4.39, 33.87], [0.33, 3.41, 33.34], [1.95, 4.39, 32.8], [-1.84, 5.65, 32.48], [-0.07, 6.89, 31.76], [1.53, 5.4, 31.2], [-2.19, 4.42, 30.6], [-0.41, 8.18, 29.93], [1.06, 4.42, 29.6], [-2.62, 5.89, 28.93], [-0.93, 6.93, 28.53], [0.58, 5.72, 28.22], [-2.76, 9.22, 27.87], [-1.34, 7.77, 26.84], [0.38, 4.17, 26.66], [0.44, 13.26, 46.95], [-3.5, 6.65, 46.12], [3.53, 8.49, 46.34], [-0.22, 1.91, 45.68], [-3.87, 8.26, 45.33], [3.18, 6.96, 44.65], [-0.56, 2.87, 44.04], [-4.18, 6.88, 43.55], [2.86, 8.18, 42.77], [-0.96, 1.87, 42.44], [-4.61, 8.46, 41.92], [-2.98, 9.44, 41.39], [-1.5, 3.13, 41.06], [0.28, 14.47, 40.34], [-3.39, 5.39, 39.77], [3.54, 9.4, 39.21], [0.02, 0.6, 38.48], [-3.78, 9.44, 38.16], [-2.14, 3.41, 37.63], [4.77, 6.91, 37.09], [0.97, 13.23, 36.77], [2.75, 9.41, 36.05], [4.37, 7.92, 35.48], [0.72, 1.82, 34.92], [2.49, 10.7, 34.19], [3.98, 6.91, 33.87], [0.33, 13.52, 33.34], [-3.33, 6.91, 32.8], [3.44, 8.18, 32.48], [-0.07, 1.84, 31.76], [-3.74, 7.91, 31.19], [3.11, 6.95, 30.6], [-0.41, 3.16, 29.96], [-4.2, 6.9, 29.59], [2.69, 8.43, 28.94], [-0.96, 1.93, 28.56], [-4.74, 8.22, 28.26], [-3.09, 4.46, 27.22], [-1.32, 2.84, 26.94], [0.44, 14.23, 26.63], [0.44, 8.21, 46.95], [1.79, 9.18, 46.12], [-1.76, 11.01, 46.34], [-0.22, 12.01, 45.68], [1.42, 10.79, 45.33], [-2.1, 9.48, 44.65], [-0.56, 12.97, 44.04], [1.11, 9.41, 43.55], [-2.42, 10.71, 42.77], [-0.96, 11.97, 42.44], [0.68, 10.99, 41.92], [-2.98, 4.39, 41.39], [3.79, 5.65, 41.06], [0.28, 9.41, 40.34], [1.9, 7.92, 39.77], [-1.75, 11.93, 39.21], [0.02, 10.7, 38.48], [1.51, 11.97, 38.16], [3.14, 5.94, 37.63], [-0.52, 9.44, 37.09], [0.97, 8.18, 36.77], [2.75, 4.36, 36.05], [-0.92, 10.44, 35.48], [0.72, 11.93, 34.92], [2.49, 5.65, 34.19], [-1.31, 9.44, 33.87], [0.33, 8.46, 33.34], [1.95, 9.44, 32.8], [-1.84, 10.71, 32.48], [-0.07, 11.94, 31.76], [1.54, 10.43, 31.18], [-2.17, 9.46, 30.59], [-0.4, 13.26, 29.97], [1.09, 9.42, 29.57], [-2.59, 11.06, 29.03], [-0.95, 12.08, 28.54], [0.54, 10.75, 28.24], [2.34, 6.9, 27.21], [-1.24, 12.88, 26.88], [-0.05, 9.5, 26.56]], "largest_force_eV_per_A": 0.028}, "run_times": ["structure search with the learned potential PET-MAD and D3 (260 atoms): 442 s on 16 vCPUs (Intel Xeon).", "r²SCAN+rVV10 potentials and edges of a bulk crystal in our DFT code (20 atoms): 6 s on 16 vCPUs (AMD EPYC).", "HSE06 band edges of a bulk crystal in our DFT code (20 atoms): 21 s on 60 vCPUs (AMD EPYC).", "r²SCAN+rVV10 potentials and edges of a bulk crystal in our DFT code (8 atoms): 5 s on 16 vCPUs (AMD EPYC).", "HSE06 band edges of a bulk crystal in our DFT code (8 atoms): 9 s on 16 vCPUs (AMD EPYC).", "r²SCAN+rVV10 relaxation of a slab in our DFT code, 5 runs (140 to 260 atoms): 603 to 9,797 s each on 16 vCPUs (Intel Xeon).", "r²SCAN+rVV10 single point of a slab in our DFT code, 2 runs (260 atoms): 3,348 to 3,666 s each on 60 vCPUs (Intel Xeon).", "r²SCAN+rVV10 single point of a slab in our DFT code (140 atoms): 1,252 s on 16 vCPUs (Intel Xeon).", "r²SCAN+rVV10 relaxation of a slab in our DFT code, 2 runs (120 atoms): 125 to 156 s each on 16 vCPUs (Intel Xeon).", "r²SCAN+rVV10 single point of a slab in our DFT code, 2 runs (120 atoms): 170 to 178 s each on 16 vCPUs (Intel Xeon)."]}